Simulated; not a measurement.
{"formula": "ScMnGa2", "space_group": "Cmcm", "property": "orbital make-up of the electronic states", "method": {"name": "r²SCAN, with Löwdin's projections of the states", "program": "our DFT code", "known_error": "In our tests on 61 crystals, our DFT code and VASP agreed within 0.05 eV on a centre and 1 point on a share nine times in ten, but another choice of orbitals often changes a share by 10 to 60% of itself, and typically moves a centre by 0.1 eV, or by 0.3 for an early metal's d and 0.7 for a metal's p."}, "notes": ["Our DFT code projects the states on free atoms' orbitals, made orthogonal by Löwdin's method, and our own script averages over energy, so counts and shares are approximate.", "A shell's centre is the mean energy of the middle 80% of its filled states, over all its element's atoms, and its marks are the means around their 10% and 90% points. Its count includes its share of the bonds, so a formally empty shell has one too.", "Energies are from the Fermi level, and states are counted down to −12 eV, or −17 for Sc 3d, Ga 4s and Ga 4p. A shell may have gaps between its marks, so its centre is a mean and needn't be a level. Weight in a distant band can pull a mark far out, and the centre too.", "Densities of states are of both spins, and are converged to about 5%, except beside narrow peaks and in dips. Those at the Fermi level are averaged over about 0.1 eV, so beside a steep edge they take in its tail.", "The rest of the states lies in shells that aren't named, such as most elements' outer s, or in no orbital, as between the atoms. Most metals' empty p shells aren't projected on, so their neighbours' counts and shares take in part of that weight.", "The d shell of Sc is wide enough to take in part of the neighbours' states, so its weight in the filled states and at the Fermi level can be too high.", "The remaining notes are on the crystal's structure and ground state.", "r²SCAN can give a metal moments that are too large, or that the real one lacks, and can choose the wrong order."], "structure": {"cell": {"a": 4.193, "b": 10.255, "c": 6.29}, "sites": [["Sc", "4c", 0, 0.0748, 0.25], ["Mn", "4c", 0, 0.7919, 0.25], ["Ga", "8f", 0, 0.3759, 0.0507]], "relaxed_in": "r²SCAN", "starting_structure": "a guess, made by putting other elements into another crystal's structure, and relaxing or resizing it with learned potentials"}, "values": {"filled_shells": {"Sc 3d": {"electrons_per_atom": 1.9, "centre_eV": -1.75, "lower_mark_eV": -5.6, "upper_mark_eV": -0.3}, "Mn 3d": {"electrons_per_atom": 5.6, "centre_eV": -2.9, "lower_mark_eV": -4.1, "upper_mark_eV": -0.9}, "Ga 4s": {"electrons_per_atom": 1.2, "centre_eV": -6.79, "lower_mark_eV": -9.3, "upper_mark_eV": -2.6}, "Ga 4p": {"electrons_per_atom": 2.6, "centre_eV": -2.97, "lower_mark_eV": -7.2, "upper_mark_eV": -0.8}}, "states_at_the_fermi_level_per_eV_per_atom": 0.5, "mean_states_per_eV_per_atom_in_ranges_from_the_fermi_level": {"−1.5 to 0 eV": 0.6, "−0.3 to 0 eV": 0.51, "0 to 0.3 eV": 0.43, "0 to 1.5 eV": 0.6}, "shares_at_the_fermi_level_percent": {"Mn 3d": 36, "Sc 3d": 34, "Ga 4p": 22, "Ga 4s": 2, "the rest": 6}, "states_at_the_fermi_level_per_eV_per_atom_of_its_element": {"Sc 3d": 0.69, "Mn 3d": 0.72, "Ga 4s": 0.019, "Ga 4p": 0.22}}, "ground_state": {"method": "r²SCAN", "program": "our DFT code", "energy_above_hull_meV_per_atom": 3, "magnetic_order": "ferromagnetic"}, "notes_on_the_results": {"notes": ["Within 1.5 eV of the Fermi level the density of states, per eV and atom and averaged over about 0.1 eV, is highest (0.95) at +1.35 eV. Within 1.5 eV of the Fermi level it is lowest (0.28) at +0.40 eV."]}, "run_times": {"this_property": ["Our DFT code, r²SCAN single point with density of states (8 atoms, 486 k-points, 3,179-point k-mesh for the density of states, spin-polarised): 56 s on 16 vCPUs (AMD EPYC)."]}}